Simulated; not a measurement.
{"material": "P-3m1 La₂O₂S(0001) on I4/mmm Ca₄As₂O(101)", "family": "junctions of semiconductors and insulators", "design": {"substrate": "Ca4As2O", "film": "La2O2S", "fit": 1}, "method": "One abrupt interface between two stoichiometric slabs in vacuum, at 0 K, with the film strained to the substrate. Indices are on the axes of each space group's standard setting. Each crystal was relaxed beforehand in r²SCAN+rVV10 in VASP. The learned potential PET-MAD ranked its faces and endings, and with D3 chose the arrangement, and but for magnetic metals and some other magnets set the film's thinning and inner displacements and each slab's far face, which DFT holds as they are. r²SCAN+rVV10 in our DFT code (PAW, 480 eV, dipole correction) relaxed up to 6 Å on each side of the interface, and the same atoms of each slab alone, for up to three pairs of endings. The values are those of the pair with the highest work of separation less the cost of its two cuts, which is the potential's less what the bare slabs gain in DFT. Band edges are those of the unstrained bulk crystals in HSE06, plus any spin–orbit shift from r²SCAN in VASP, lined up by the atoms' potentials in each slab's middle, and followed to the interface along any field there.", "check_against_measurements": {"summary": "The valence offsets were compared with published measurements on 103 pairs, whatever face was measured, and the conduction offsets on 40, many of them derived from measured gaps. They were 0.91 and 0.93 eV off (root mean square). Half of the valence offsets were within 0.38 eV, but 19 missed by over 1 eV, and the worst by 3.9 eV. Sorted afterwards, those with a face that is said to be made neutral by a partly filled plane, or with a warning of a field, did no better than predicting no change, and those with a gap of over 6 eV were about 1.2 eV off. The work and the dipole are unchecked. About a fifth of the library was added after this comparison: most of its magnets, ordered alloys and semimetals, every crystal of over 24 atoms, and those with Pr, Nd or a noble gas.", "properties": {"valence offset": {"bar": "missed, with a mean error in a change of 0.92 eV, against a bar of 0.35 and 1.76 for predicting no change", "least_change_taken_as_resolved": "0.95 eV"}, "conduction offset": {"bar": "missed, with a mean error in a change of 0.70 eV, against a bar of 0.35 and 1.42 for predicting no change", "least_change_taken_as_resolved": "0.95 eV"}}}, "known_limit": "Our DFT code often warns that a k-mesh, which is shifted off Γ, lacks the crystal's symmetry. For 107 bulk crystals with that warning, the HSE06 gaps were within 0.1 eV of VASP's. Its effect on the slabs is untested.", "warnings": ["Nothing tests how far the two crystals would react in time, or whether this interface could be grown. Other faces, endings or oxygen contents can give very different values."], "caution": "Some of these results are doubtful; see the notes after them.", "substrate": {"formula": "Ca4As2O", "space_group": "I4/mmm", "lattice_lengths_A": [4.53, 4.53, 15.358], "face": "(101)", "cells_in_the_ending": 1, "outer_planes_before_relaxing": "Ca, As at 0.8 Å, Ca at 1.4 Å, As at 2.0 Å", "on_the_relaxed_bare_face": "each element's outermost atom lies at a depth of 0.0 Å for Ca, 0.5 Å for As and 3.0 Å for O", "hse06_gap_eV": 1.86, "r2scan_rvv10_gap_without_spin_orbit_coupling_eV": 1.55, "spin_orbit_coupling_included": true, "bare_ionisation_energy_eV": 3.29, "bare_electron_affinity_eV": 1.43}, "film": {"formula": "La2O2S", "space_group": "P-3m1", "lattice_lengths_A": [4.042, 4.042, 6.931], "face": "(0001)", "cells_in_the_ending": 1, "outer_planes_before_relaxing": "O, La at 0.6 Å, S at 2.6 Å", "on_the_relaxed_bare_face": "each element's outermost atom lies at a depth of 0.0 Å for O, 0.6 Å for La and 2.6 Å for S", "note": "The lattice lengths are the unstrained crystal's, and the bare levels the strained film's.", "hse06_gap_eV": 4.08, "r2scan_rvv10_gap_without_spin_orbit_coupling_eV": 3.34, "spin_orbit_coupling_included": true, "bare_ionisation_energy_eV": 5.67, "bare_electron_affinity_eV": 1.58}, "fit": "8 cells of La₂O₂S(0001) on 3 of Ca₄As₂O(101), with [14-50] along [1-3-1], in 108.8 Å² and 246 atoms; the film is strained by −1.0% and −2.9% in the plane and +1.8% along its normal", "values": {"valence_offset_eV": -2.1, "conduction_offset_eV": 0.12, "work_of_separation_J_per_m2": 0.82, "shortest_distance_across_A": 2.18, "interface_dipole_eV": 0.27, "alignment": "between types I and II, as the two conduction edges are nearly level"}, "standard_errors": {}, "definitions": {"valence_offset_eV": "The film's valence edge less the substrate's.", "conduction_offset_eV": "The film's conduction edge less the substrate's.", "work_of_separation_J_per_m2": "The energy to part the interface into two relaxed slabs, with the film still strained.", "shortest_distance_across_A": "The shortest distance between an atom of the substrate and one of the film.", "interface_dipole_eV": "How far joining raises the film's levels against the substrate's, from where a common vacuum level puts them."}, "search": ["the learned potential PET-MAD, with D3's dispersion, relaxed 32 placings of 2 pairs of endings, and has a work of separation of 0.91 J/m² for this one", "Ca₄As₂O ends, before relaxing and in one cell of its face, in Ca, As at 0.8 Å, Ca at 1.4 Å, As at 2.0 Å", "La₂O₂S ends, before relaxing and in one cell of its face, in O, La at 0.6 Å, S at 2.6 Å"], "other_endings": ["in the same DFT with Ca₄As₂O ending in CaO, Ca at 0.7 Å, As at 1.6 Å, Ca at 2.2 Å, which ranks 0.26 J/m² behind: valence offset −2.28 eV, conduction offset −0.05 eV, dipole +0.65 eV and work of separation 0.56 J/m², with a bare ionisation energy of 2.73 eV for Ca₄As₂O and O–Ca nearest across (its joined cell's furthest atom, of O, moved 0.74 Å)"], "bonding": "shortest distance across 2.18 Å (O–Ca, the film's atom first); contacts within 1.17 times their covalent radii and 0.7 Å of both atoms' shortest: O–Ca 6.4 per nm² at 2.18–2.74 Å, La–As 3.7 per nm² at 3.14–3.42 Å", "structure": {"cell_A": [[-6.796, -8.006, 0.0], [6.796, -8.006, 0.0], [0.0, 0.0, 60.48]], "symbols": "Ca O Ca As Ca As Ca Ca O Ca As Ca As Ca Ca O Ca As Ca As Ca Ca O Ca As Ca As Ca Ca O Ca As Ca As Ca Ca O Ca As Ca As Ca Ca O Ca As Ca As Ca Ca O Ca As Ca As Ca Ca O Ca As Ca As Ca Ca O Ca As Ca As Ca Ca O Ca As Ca As Ca Ca O Ca As Ca As Ca Ca O Ca As Ca As Ca Ca O Ca As Ca As Ca Ca O Ca As Ca As Ca Ca O Ca As Ca As Ca Ca O Ca As Ca As Ca Ca O Ca As Ca As Ca O La S La O O La S La O O La S La O O La S La O O La S La O O La S La O O La S La O O La S La O O La S La O O La S La O O La S La O O La S La O O La S La O O La S La O O La S La O O La S La O O La S La O O La S La O O La S La O O La S La O O La S La O O La S La O O La S La O O La S La O", "substrate_atoms": 126, "positions_from_the_learned_potential_A": [[-0.01, -0.42, 7.22], [4.52, -7.86, 7.34], [-0.01, -5.88, 8.42], [-0.0, -2.97, 8.9], [4.53, -9.11, 9.31], [-2.27, -6.94, 10.03], [-2.26, -4.06, 10.87], [-0.0, -1.56, 11.57], [4.53, -9.55, 11.57], [0.0, -7.08, 12.3], [0.0, -4.25, 13.14], [4.53, -10.24, 13.73], [-0.0, -0.22, 14.33], [-2.27, -5.4, 15.16], [0.0, -2.88, 15.9], [-2.27, -2.88, 15.9], [4.53, -8.36, 16.65], [0.0, -5.54, 17.48], [-2.27, -3.52, 18.08], [-0.0, -1.5, 18.67], [-2.27, -6.69, 19.5], [0.0, -4.16, 20.25], [-2.27, -4.16, 20.25], [4.53, -9.64, 20.99], [0.0, -6.82, 21.83], [-2.27, -4.8, 22.42], [-0.0, -2.79, 23.02], [-2.27, -7.97, 23.85], [0.0, -5.44, 24.59], [-2.27, -5.44, 24.59], [-2.27, -2.92, 25.34], [4.53, -8.1, 26.17], [-2.27, -6.08, 26.77], [-0.0, -4.04, 27.39], [-0.01, -1.15, 28.12], [-0.02, -6.7, 29.09], [-2.27, -6.63, 28.99], [-2.45, -4.24, 29.4], [4.54, -9.33, 30.28], [-2.42, -6.98, 31.53], [0.1, -5.45, 31.83], [-0.11, -2.71, 31.45], [-2.27, -8.43, 7.22], [-4.54, -7.86, 7.34], [4.52, -5.88, 8.42], [-2.27, -10.97, 8.9], [-4.53, -9.11, 9.31], [2.26, -6.94, 10.03], [2.27, -4.06, 10.87], [-2.27, -9.57, 11.57], [-4.53, -9.55, 11.57], [4.53, -7.08, 12.3], [-2.27, -12.26, 13.14], [-4.53, -10.24, 13.73], [-2.27, -8.23, 14.33], [2.27, -5.4, 15.16], [-2.27, -10.89, 15.9], [2.27, -2.88, 15.9], [-4.53, -8.36, 16.65], [4.53, -5.54, 17.48], [2.27, -3.52, 18.08], [-2.27, -9.51, 18.67], [2.27, -6.69, 19.5], [-2.27, -12.17, 20.25], [2.27, -4.16, 20.25], [-4.53, -9.64, 20.99], [4.53, -6.82, 21.83], [2.27, -4.8, 22.42], [-2.27, -10.79, 23.02], [2.27, -7.97, 23.85], [4.53, -5.44, 24.59], [2.27, -5.44, 24.59], [2.27, -2.92, 25.34], [-4.53, -8.1, 26.17], [2.27, -6.08, 26.77], [-2.26, -12.04, 27.34], [-2.2, -9.17, 28.24], [4.56, -6.71, 28.96], [2.27, -6.65, 28.97], [2.35, -4.29, 29.55], [-4.54, -9.37, 30.43], [2.37, -7.3, 31.24], [-2.24, -13.35, 31.69], [-2.27, -10.49, 31.77], [2.26, -8.43, 7.22], [-0.01, -7.86, 7.34], [-4.54, -5.88, 8.42], [2.26, -10.97, 8.9], [-0.0, -9.11, 9.31], [-0.0, -14.94, 10.03], [0.0, -12.07, 10.87], [2.26, -9.57, 11.57], [-0.0, -9.55, 11.57], [-4.53, -7.08, 12.3], [2.27, -12.26, 13.14], [0.0, -10.24, 13.73], [2.27, -8.23, 14.33], [0.0, -13.41, 15.16], [2.27, -10.89, 15.9], [0.0, -10.89, 15.9], [0.0, -8.36, 16.65], [-4.53, -5.54, 17.48], [0.0, -11.53, 18.08], [2.27, -9.51, 18.67], [0.0, -14.69, 19.5], [2.27, -12.17, 20.25], [0.0, -12.17, 20.25], [0.0, -9.64, 20.99], [-4.53, -6.82, 21.83], [0.0, -12.81, 22.42], [2.27, -10.79, 23.02], [0.0, -15.97, 23.85], [-4.53, -5.44, 24.59], [0.0, -13.45, 24.59], [0.0, -10.92, 25.34], [0.0, -8.1, 26.17], [0.0, -14.09, 26.77], [2.25, -12.04, 27.25], [2.21, -9.17, 28.15], [-4.53, -6.78, 28.93], [0.01, -14.75, 28.94], [0.04, -12.23, 29.55], [0.04, -9.35, 30.39], [0.09, -15.28, 31.32], [2.19, -13.15, 31.35], [2.42, -10.41, 31.89], [-2.05, -4.27, 53.26], [0.22, -4.27, 52.66], [-0.91, -6.27, 50.67], [-2.04, -4.27, 48.68], [0.25, -4.27, 48.03], [-2.04, -4.27, 46.23], [0.24, -4.27, 45.58], [-0.9, -6.27, 43.6], [-2.03, -4.27, 41.63], [0.25, -4.27, 40.98], [-2.04, -4.27, 39.17], [0.24, -4.26, 38.51], [-0.82, -6.19, 36.54], [-1.93, -4.34, 34.38], [-0.56, -2.57, 33.56], [1.35, -10.28, 53.26], [3.62, -10.28, 52.66], [2.49, -12.28, 50.67], [1.36, -10.28, 48.68], [3.64, -10.27, 48.03], [1.36, -10.27, 46.23], [3.63, -10.27, 45.58], [2.5, -12.27, 43.6], [1.37, -10.27, 41.63], [3.64, -10.27, 40.98], [1.36, -10.27, 39.17], [3.65, -10.28, 38.53], [2.59, -12.33, 36.57], [1.36, -10.21, 34.9], [3.45, -10.67, 33.9], [1.35, -2.27, 53.26], [-3.17, -10.28, 52.66], [2.49, -4.27, 50.67], [1.36, -2.27, 48.68], [-3.15, -10.27, 48.03], [1.36, -2.27, 46.23], [-3.16, -10.27, 45.58], [2.5, -4.27, 43.6], [1.37, -2.27, 41.63], [-3.15, -10.27, 40.98], [1.36, -2.27, 39.17], [-3.18, -10.28, 38.56], [2.42, -4.29, 36.31], [1.43, -1.98, 34.5], [-2.97, -10.22, 33.89], [4.75, -8.28, 53.26], [0.22, -0.27, 52.66], [-0.91, -2.27, 50.67], [4.76, -8.27, 48.68], [-6.55, -8.27, 48.03], [4.75, -8.27, 46.23], [-6.56, -8.27, 45.58], [-0.9, -2.27, 43.6], [4.76, -8.27, 41.63], [-6.55, -8.27, 40.98], [4.75, -8.27, 39.17], [0.21, -0.26, 38.52], [-0.87, -2.26, 36.53], [4.81, -8.65, 34.14], [-6.44, -7.94, 33.57], [1.35, -6.28, 53.26], [3.62, -6.28, 52.66], [2.49, -8.27, 50.67], [1.36, -6.27, 48.68], [3.64, -6.27, 48.03], [1.36, -6.27, 46.23], [3.63, -6.27, 45.58], [2.5, -8.27, 43.6], [1.37, -6.27, 41.63], [3.64, -6.27, 40.98], [1.36, -6.27, 39.17], [3.64, -6.27, 38.52], [2.6, -8.24, 36.6], [1.38, -6.61, 34.46], [2.69, -8.1, 33.32], [1.35, -14.28, 53.26], [-3.17, -6.28, 52.66], [-4.3, -8.27, 50.67], [1.36, -14.28, 48.68], [-3.15, -6.27, 48.03], [1.36, -14.28, 46.23], [-3.16, -6.27, 45.58], [-4.3, -8.27, 43.6], [1.37, -14.28, 41.63], [-3.15, -6.27, 40.98], [1.36, -14.28, 39.17], [-3.15, -6.26, 38.54], [-4.4, -8.21, 36.56], [1.48, -14.06, 34.37], [-2.95, -6.5, 33.82], [-2.05, -12.28, 53.26], [0.22, -12.28, 52.66], [-0.91, -14.28, 50.67], [-2.04, -12.28, 48.68], [0.25, -12.27, 48.03], [-2.04, -12.28, 46.23], [0.24, -12.28, 45.58], [-0.9, -14.28, 43.6], [-2.03, -12.27, 41.63], [0.25, -12.27, 40.98], [-2.04, -12.28, 39.17], [0.25, -12.3, 38.54], [-0.93, -14.33, 36.41], [-1.92, -12.25, 34.66], [0.25, -12.06, 34.15], [-2.05, -8.28, 53.26], [0.22, -8.28, 52.66], [-0.91, -10.27, 50.67], [-2.04, -8.27, 48.68], [0.25, -8.27, 48.03], [-2.04, -8.27, 46.23], [0.24, -8.27, 45.58], [-0.9, -10.27, 43.6], [-2.03, -8.27, 41.63], [0.25, -8.27, 40.98], [-2.04, -8.27, 39.17], [0.25, -8.26, 38.56], [-0.93, -10.34, 36.71], [-2.04, -8.28, 34.94], [0.07, -8.4, 34.26]], "relaxed_positions_A": [[-0.01, -0.42, 7.22], [4.52, -7.86, 7.34], [-0.01, -5.88, 8.42], [-0.0, -2.97, 8.9], [4.53, -9.11, 9.31], [-2.27, -6.94, 10.03], [-2.26, -4.06, 10.87], [-0.0, -1.56, 11.57], [4.53, -9.55, 11.57], [0.0, -7.08, 12.3], [0.0, -4.25, 13.14], [4.53, -10.24, 13.73], [0.0, -0.22, 14.33], [-2.27, -5.4, 15.16], [0.0, -2.88, 15.9], [-2.27, -2.88, 15.9], [4.53, -8.36, 16.65], [0.0, -5.54, 17.48], [-2.27, -3.52, 18.08], [0.0, -1.5, 18.67], [-2.27, -6.69, 19.5], [0.0, -4.16, 20.25], [-2.27, -4.16, 20.25], [4.53, -9.64, 20.99], [0.0, -6.82, 21.83], [-2.27, -4.8, 22.42], [0.0, -2.79, 23.02], [-2.27, -7.97, 23.85], [0.0, -5.44, 24.59], [-2.27, -5.44, 24.59], [-2.27, -2.92, 25.34], [4.53, -8.1, 26.17], [-2.27, -6.08, 26.77], [-0.0, -4.05, 27.39], [-0.01, -1.16, 28.11], [-0.03, -6.69, 29.11], [-2.28, -6.61, 29.01], [-2.48, -4.22, 29.38], [4.54, -9.34, 30.29], [-2.44, -6.95, 31.53], [0.1, -5.47, 31.88], [-0.11, -2.73, 31.46], [-2.27, -8.43, 7.22], [-4.54, -7.86, 7.34], [4.52, -5.88, 8.42], [-2.27, -10.97, 8.9], [-4.53, -9.11, 9.31], [2.26, -6.94, 10.03], [2.27, -4.06, 10.87], [-2.27, -9.57, 11.57], [-4.53, -9.55, 11.57], [4.53, -7.08, 12.3], [-2.27, -12.26, 13.14], [-4.53, -10.24, 13.73], [-2.27, -8.23, 14.33], [2.27, -5.4, 15.16], [-2.27, -10.89, 15.9], [2.27, -2.88, 15.9], [-4.53, -8.36, 16.65], [4.53, -5.54, 17.48], [2.27, -3.52, 18.08], [-2.27, -9.51, 18.67], [2.27, -6.69, 19.5], [-2.27, -12.17, 20.25], [2.27, -4.16, 20.25], [-4.53, -9.64, 20.99], [4.53, -6.82, 21.83], [2.27, -4.8, 22.42], [-2.27, -10.79, 23.02], [2.27, -7.97, 23.85], [4.53, -5.44, 24.59], [2.27, -5.44, 24.59], [2.27, -2.92, 25.34], [-4.53, -8.1, 26.17], [2.27, -6.08, 26.77], [-2.26, -12.05, 27.35], [-2.2, -9.19, 28.22], [4.56, -6.72, 28.97], [2.27, -6.63, 28.99], [2.35, -4.28, 29.53], [-4.55, -9.38, 30.42], [2.38, -7.31, 31.26], [-2.24, -13.36, 31.74], [-2.28, -10.5, 31.77], [2.26, -8.43, 7.22], [-0.01, -7.86, 7.34], [-4.54, -5.88, 8.42], [2.26, -10.97, 8.9], [-0.0, -9.11, 9.31], [-0.0, -14.94, 10.03], [0.0, -12.07, 10.87], [2.26, -9.57, 11.57], [-0.0, -9.55, 11.57], [-4.53, -7.08, 12.3], [2.27, -12.26, 13.14], [0.0, -10.24, 13.73], [2.27, -8.23, 14.33], [0.0, -13.41, 15.16], [2.27, -10.89, 15.9], [0.0, -10.89, 15.9], [0.0, -8.36, 16.65], [-4.53, -5.54, 17.48], [0.0, -11.53, 18.08], [2.27, -9.51, 18.67], [0.0, -14.69, 19.5], [2.27, -12.17, 20.25], [0.0, -12.17, 20.25], [0.0, -9.64, 20.99], [-4.53, -6.82, 21.83], [0.0, -12.81, 22.42], [2.27, -10.79, 23.02], [0.0, -15.97, 23.85], [-4.53, -5.44, 24.59], [0.0, -13.45, 24.59], [0.0, -10.92, 25.34], [0.0, -8.1, 26.17], [0.0, -14.09, 26.77], [2.24, -12.04, 27.25], [2.2, -9.18, 28.14], [-4.53, -6.79, 28.94], [0.0, -14.74, 28.95], [0.04, -12.23, 29.55], [0.02, -9.36, 30.39], [0.08, -15.3, 31.32], [2.17, -13.16, 31.34], [2.42, -10.43, 31.9], [-2.03, -4.27, 53.3], [0.24, -4.27, 52.7], [-0.89, -6.27, 50.71], [-2.02, -4.27, 48.72], [0.26, -4.26, 48.07], [-2.02, -4.26, 46.27], [0.25, -4.26, 45.62], [-0.88, -6.27, 43.64], [-2.02, -4.26, 41.67], [0.26, -4.26, 41.01], [-2.02, -4.26, 39.21], [0.26, -4.25, 38.53], [-0.82, -6.2, 36.59], [-1.91, -4.34, 34.41], [-0.54, -2.56, 33.58], [1.37, -10.27, 53.3], [3.64, -10.27, 52.7], [2.51, -12.27, 50.71], [1.38, -10.27, 48.72], [3.66, -10.27, 48.07], [1.37, -10.27, 46.27], [3.65, -10.27, 45.62], [2.52, -12.27, 43.64], [1.38, -10.27, 41.67], [3.66, -10.27, 41.01], [1.37, -10.27, 39.21], [3.67, -10.28, 38.55], [2.59, -12.32, 36.62], [1.41, -10.19, 34.94], [3.46, -10.7, 33.91], [1.37, -2.27, 53.3], [-3.16, -10.27, 52.7], [2.51, -4.26, 50.71], [1.38, -2.26, 48.72], [-3.14, -10.27, 48.07], [1.37, -2.26, 46.27], [-3.14, -10.27, 45.62], [2.52, -4.26, 43.64], [1.38, -2.26, 41.67], [-3.14, -10.27, 41.01], [1.37, -2.26, 39.21], [-3.16, -10.27, 38.58], [2.45, -4.28, 36.38], [1.44, -1.98, 34.51], [-2.97, -10.22, 33.9], [4.76, -8.27, 53.3], [0.24, -0.27, 52.7], [-0.89, -2.26, 50.71], [4.77, -8.27, 48.72], [-6.53, -8.27, 48.07], [4.77, -8.27, 46.27], [-6.54, -8.27, 45.62], [-0.88, -2.26, 43.64], [4.78, -8.27, 41.67], [-6.53, -8.27, 41.01], [4.77, -8.27, 39.21], [0.23, -0.26, 38.54], [-0.85, -2.26, 36.57], [4.84, -8.66, 34.19], [-6.41, -7.94, 33.6], [1.37, -6.27, 53.3], [3.64, -6.27, 52.7], [2.51, -8.27, 50.71], [1.38, -6.27, 48.72], [3.66, -6.26, 48.07], [1.37, -6.27, 46.27], [3.65, -6.27, 45.62], [2.52, -8.27, 43.64], [1.38, -6.26, 41.67], [3.66, -6.26, 41.01], [1.37, -6.27, 39.21], [3.66, -6.26, 38.54], [2.63, -8.24, 36.65], [1.42, -6.6, 34.49], [2.7, -8.13, 33.36], [1.37, -14.28, 53.3], [-3.16, -6.27, 52.7], [-4.29, -8.27, 50.71], [1.38, -14.27, 48.72], [-3.14, -6.26, 48.07], [1.37, -14.27, 46.27], [-3.14, -6.27, 45.62], [-4.28, -8.27, 43.64], [1.38, -14.27, 41.67], [-3.14, -6.26, 41.01], [1.37, -14.27, 39.21], [-3.14, -6.25, 38.57], [-4.36, -8.21, 36.6], [1.48, -14.04, 34.36], [-2.96, -6.49, 33.85], [-2.03, -12.28, 53.3], [0.24, -12.28, 52.7], [-0.89, -14.27, 50.71], [-2.02, -12.27, 48.72], [0.26, -12.27, 48.07], [-2.02, -12.27, 46.27], [0.25, -12.27, 45.62], [-0.88, -14.27, 43.64], [-2.02, -12.27, 41.67], [0.26, -12.27, 41.01], [-2.02, -12.27, 39.21], [0.27, -12.29, 38.56], [-0.92, -14.34, 36.44], [-1.9, -12.24, 34.68], [0.27, -12.02, 34.18], [-2.03, -8.27, 53.3], [0.24, -8.27, 52.7], [-0.89, -10.27, 50.71], [-2.02, -8.27, 48.72], [0.26, -8.27, 48.07], [-2.02, -8.27, 46.27], [0.25, -8.27, 45.62], [-0.88, -10.27, 43.64], [-2.02, -8.27, 41.67], [0.26, -8.27, 41.01], [-2.02, -8.27, 39.21], [0.27, -8.26, 38.59], [-0.92, -10.32, 36.74], [-2.02, -8.27, 34.93], [0.1, -8.38, 34.33]], "largest_force_eV_per_A": 0.014}, "notes_on_the_results": {"warnings": ["The joined cell has rearranged, moving an atom of O in La₂O₂S by 2.2 Å, and another search could end elsewhere."]}, "run_times": ["structure search with the learned potential PET-MAD and D3 (246 atoms): 397 s on 16 vCPUs (AMD EPYC).", "r²SCAN+rVV10 potentials and edges of a bulk crystal in our DFT code, 2 runs (5 to 7 atoms): 5 s each on 16 vCPUs (AMD EPYC).", "HSE06 band edges of a bulk crystal in our DFT code, 2 runs (5 to 7 atoms): 8 to 9 s each on 16 vCPUs (AMD EPYC).", "r²SCAN+rVV10 relaxation of a slab in our DFT code, 5 runs (120 to 246 atoms): 73 to 1,158 s each on 16 vCPUs (AMD EPYC, Intel Xeon).", "r²SCAN+rVV10 single point of a slab in our DFT code, 5 runs (120 to 246 atoms): 80 to 336 s each on 16 vCPUs (AMD EPYC)."]}